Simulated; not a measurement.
{"property": "local vibrational modes of a defect", "host": "α-Al₂O₃", "formula": "Al2O3", "defect": "C on a site of Al paired with Mg on a site of Al", "symbol": "C_Al–Mg_Al", "charge": "+3", "space_group_of_the_host": "R-3c", "series": ["Local modes of C on a site of Al paired with another defect, in α-Al₂O₃", "Local modes of C_Al–Mg_Al in α-Al₂O₃, by charge", "Local modes of C_Al–Mg_Al(+3) across hosts"], "method": "Every value is calculated by DFT, and not measured, in the plane-wave PAW program VASP 6.6.1, and is in the meta-GGA r²SCAN unless it's under another method's name. The cell has 80 sites, on the lattice of r²SCAN in our DFT code, with one mean-value k-point, a cutoff of 500 eV and the PAW files Al, C_GW_new, Mg and O_GW_new. Its charge has a uniform background, and its forces no correction for that. Each run began with a rough one in PBEsol, from neutral atoms, whose mismatch in charge can set off a BRMIX warning there. The form and spin that it starts from were the lowest at this charge in HSE06, in a search of many sites, shapes and spins in our DFT code, on an earlier build, in which this charge is stable for some Fermi levels. That leaves out states whose carrier spreads into the host's bands. Such a search misses a lower form in about 4% of cases. r²SCAN relaxed that start, and moved the light atom (C#1) by ±0.02 Å along three axes. The other force constants began as the perfect supercell's in r²SCAN, with guessed springs for new bonds. Those that a local mode needs were then calculated, by further moves along it, until at least 95% of it lay along calculated moves. That analysis is by our own code. To compare methods, the screened hybrid HSE06 and the GGAs PBEsol and RPBE were each set to relax the defect in that cell, and to move it there along the highest of those modes, up to three (only the highest of a degenerate set), allowing for a small change in their shape. All keep that one lattice. Each method's own would change its values. There is no dispersion term, spin–orbit coupling, temperature or zero-point expansion of the lattice.", "lab_check": "For modes of heavier atoms, r²SCAN passed a check against 45 measured lines in semiconductors, with none in an oxide. It found no mode for one. Its harmonic values of the rest were 2.0% off on average and 9% at worst, and its changes between defects in one host were 8% off, with the right sign in 269 of the 270 that were over 3%. HSE06 was about 2% off, and PBEsol and RPBE 3 to 4% too low. Over both H and heavier atoms, 45 isotope shifts were 4.6% off. Most of the measured lines were read in abstracts, reviews and tables, and no mode in a gap of the host's bands was among them.", "known_error": "In 95 defects in oxides, nitrides and other crystals with wide gaps, a cell of about twice this size changed local modes by 0.5% on average and 2.6% at most, but for one that relaxed otherwise. A 2×2×2 k-mesh changed those of about 120 defects by 0.2% on average and 3% at most. Harder PAW files at 950 eV changed 115 defects' modes by 0.5% on average and 7% at most. Moving every atom changed three defects' by at most 0.2%. A mode near a band's edge can count as local in one cell and not in another, and one can be missed if it's weakly localised, above all in a gap, or if it lies mostly on a displaced neighbour. Under 1,000 cm⁻¹ HSE06's values, which come from its forces, are now and then rough. ", "definitions": "A local mode here lies outside the perfect crystal's phonon bands (over 1% above their top, or in a gap and 2.5% clear of them), and has at least 30% of its kinetic energy on the light atoms and their neighbours. The defect's other atoms may have modes of their own, which are given apart, and only where they were calculated and lie over 2% above the bands. The point group is that of the atoms within about 3 Å of the defect, to 0.05 Å. Modes that it makes degenerate are given as one, at their mean, since the cell's shape and its k-points can split them, and can lower the point group too. Wavenumbers are harmonic unless they're called anharmonic, and are for each element's commonest isotope. Whether a mode shows in infrared absorption or Raman scattering isn't calculated. A light atom's force constants and own wavenumbers are with every other atom held, along its three principal axes, and aren't lines of a spectrum. Its quartiles are those of the wavenumbers among which its kinetic energy along that axis is shared once all atoms move. Inside the host's bands these are rough, since they rest mostly on the perfect crystal's force constants, and are no sharp lines. A small v is a vacancy.", "notes": ["In the search this charge was stable over less than 0.15 eV of Fermi levels in HSE06 and not stable in r²SCAN, so it may not occur in equilibrium.", "In the search another spin lay within about 0.1 eV, so its spin is undecided."], "structure_in_r²SCAN": {"shape": "One C lies 0.73 Å from a 6-fold site of Al, with 3 O at 1.28 to 1.31 Å. One Mg lies on a 6-fold site of Al, with 6 O at 1.93 to 2.09 Å. Those two atoms are 2.95 Å apart.", "point_group": "C1", "atoms_Å": {"C#1": "0.000 0.000 0.000", "O#2": "-0.627 1.109 -0.093", "O#3": "-0.656 -1.119 0.033", "O#4": "1.310 -0.005 0.051", "Mg#5": "-2.446 1.400 0.876", "O#6": "-1.633 -0.030 -2.271", "O#7": "0.698 1.438 -2.298", "O#8": "1.575 2.674 -4.187", "O#9": "0.782 -1.301 -2.285"}, "largest_force_left_eV/Å": 0.003}, "electrons_in_r²SCAN": {"net_spin_μB": 3, "moments_in_the_atoms'_spheres_μB": {"O#6": 0.62, "O#7": 0.57, "O#8": 0.23, "O#9": 0.53}, "least_gap_within_one_spin_at_the_k_point_eV": 0.43, "energies_of_other_net_spins_above_it_unrelaxed_eV": {"1 μB": 0.02, "5 μB": 5.31}}, "top_of_the_host's_phonon_bands_in_r²SCAN": "877 cm⁻¹, from the force constants of a perfect cell of 190 sites. Those lack the long-range field of the longest longitudinal optical waves, which may lie higher, or in a gap. Without that field a gap among the optical bands can also close, and a mode in it then isn't listed.", "local_modes": [{"r²SCAN_wavenumber_cm⁻¹": 1446, "degeneracy": 1, "lies": "65% above the host's phonon bands", "motion": "It mainly stretches O#2–C#1.", "shares_of_its_kinetic_energy": {"C#1": 0.73, "O#2": 0.2, "O#3": 0.04}, "moves_for_a_longest_of_1": {"C#1": "0.34 -0.94 0.08", "O#2": "-0.22 0.40 -0.03", "O#3": "0.04 0.20 -0.02", "O#4": "-0.08 0.07 0.00"}, "changes_of_bonds_with_those_moves": {"C#1–O#2": 1.44, "C#1–O#3": -0.83, "C#1–O#4": -0.42}, "direction_of_C#1's_move": "86° from the c axis", "isotopes_in_r²SCAN": [{"change": "¹³C in place of ¹²C at C#1", "wavenumber_cm⁻¹": 1405, "shift_cm⁻¹": -41.2}, {"change": "¹⁸O in place of ¹⁶O at O#2", "wavenumber_cm⁻¹": 1431, "shift_cm⁻¹": -15.4}], "by_method_cm⁻¹": {"r²SCAN": 1446, "HSE06": 1495, "PBEsol": 1441, "RPBE": 1429}, "methods'_range_as_%_of_their_mean": 4.5}, {"r²SCAN_wavenumber_cm⁻¹": 1360, "degeneracy": 1, "lies": "55% above the host's phonon bands", "shares_of_its_kinetic_energy": {"C#1": 0.74, "O#3": 0.12, "O#4": 0.1}, "moves_for_a_longest_of_1": {"C#1": "-0.94 -0.35 -0.02", "O#2": "0.13 -0.05 0.00", "O#3": "0.21 0.27 0.00", "O#4": "0.32 0.04 0.01"}, "changes_of_bonds_with_those_moves": {"C#1–O#2": -0.26, "C#1–O#3": -1.12, "C#1–O#4": 1.26}, "direction_of_C#1's_move": "89° from the c axis", "isotopes_in_r²SCAN": [{"change": "¹³C in place of ¹²C at C#1", "wavenumber_cm⁻¹": 1321, "shift_cm⁻¹": -39.0}], "by_method_cm⁻¹": {"r²SCAN": 1360, "HSE06": 1412, "PBEsol": 1346, "RPBE": 1334}, "methods'_range_as_%_of_their_mean": 5.7}, {"r²SCAN_wavenumber_cm⁻¹": 1056, "degeneracy": 1, "lies": "20% above the host's phonon bands", "motion": "It's mostly a motion of other atoms, with under a tenth of its kinetic energy on C#1.", "shares_of_its_kinetic_energy": {"O#4": 0.35, "O#3": 0.33, "O#2": 0.3}, "moves_for_a_longest_of_1": {"C#1": "-0.18 0.12 -0.06", "O#2": "-0.44 0.80 -0.05", "O#3": "-0.40 -0.88 0.06", "O#4": "1.00 -0.03 0.06"}, "changes_of_bonds_with_those_moves": {"C#1–O#2": 0.72, "C#1–O#3": 0.98, "C#1–O#4": 1.18}, "by_method_cm⁻¹": {"r²SCAN": 1056, "HSE06": 1087, "PBEsol": 1042, "RPBE": 1037}, "methods'_range_as_%_of_their_mean": 4.8}], "light_atoms_in_r²SCAN": [{"atom": "C#1", "neighbours_Å": {"O#2": 1.277, "O#3": 1.297, "O#4": 1.311}, "principal_axes": [{"axis": "0.31 -0.95 0.08", "force_constant_eV/Å²": 70.0, "own_wavenumber_cm⁻¹": 1260, "quartiles_cm⁻¹": [770, 1450, 1450]}, {"axis": "-0.95 -0.31 -0.03", "force_constant_eV/Å²": 62.6, "own_wavenumber_cm⁻¹": 1191, "quartiles_cm⁻¹": [790, 1360, 1360]}, {"axis": "-0.05 0.07 1.00", "force_constant_eV/Å²": 24.5, "own_wavenumber_cm⁻¹": 745, "quartiles_cm⁻¹": [760, 830, 840]}]}], "bonds_by_method_Å": {"mean from C#1 to O#2, O#3 and O#4": {"r²SCAN": 1.295, "HSE06": 1.289, "PBEsol": 1.299, "RPBE": 1.303}}, "host_crystal": {"primitive_cell_Å": ["-4.7596 0.0000 0.0000", "2.3798 -4.1219 0.0000", "-2.3798 1.3740 4.3321"], "supercell_matrices": {"80 sites": [[-2, -2, 0], [-2, 0, 0], [0, 0, -2]]}}, "run_times": ["r²SCAN relaxation, force constants and local modes, in VASP, in the small cell (80 atoms): 5,683 s on 16 vCPUs (Intel Xeon).", "HSE06 relaxation and displacements, in VASP, in the small cell (80 atoms): 3,806 s on 32 vCPUs (AMD EPYC).", "PBEsol relaxation and displacements, in VASP, in the small cell (80 atoms): 691 s on 16 vCPUs (Intel Xeon).", "RPBE relaxation and displacements, in VASP, in the small cell (80 atoms): 768 s on 16 vCPUs (Intel Xeon).", "r²SCAN single point at another spin, in VASP, in the small cell, 2 runs (80 atoms): 170 to 185 s each on 16 vCPUs (AMD EPYC, Intel Xeon)."]}